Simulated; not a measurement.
{"material": "Fm-3m NbN(100) on Fm-3m NaF(100)", "family": "metals on semiconductors and insulators", "design": {"substrate": "NaF", "film": "NbN", "fit": 1}, "method": "One abrupt interface between two stoichiometric slabs in vacuum, at 0 K, with the film strained to the substrate. Indices are on the axes of each space group's standard setting. Each crystal was relaxed beforehand in r²SCAN+rVV10 in VASP. The learned potential PET-MAD ranked its faces and endings, and with D3 chose the arrangement, and but for magnetic metals and some other magnets set the film's thinning and inner displacements and each slab's far face, which DFT holds as they are. r²SCAN+rVV10 in our DFT code (PAW, 480 eV, dipole correction) relaxed up to 6 Å on each side of the interface, and the same atoms of each slab alone, for up to three pairs of endings. The values are those of the pair with the highest work of separation less the cost of its two cuts, which is the potential's less what the bare slabs gain in DFT. Band edges are those of the unstrained bulk crystals in HSE06, plus any spin–orbit shift from r²SCAN in VASP, lined up by the atoms' potentials in each slab's middle, and followed to the interface along any field there.", "check_against_measurements": {"summary": "The barriers were compared with published measurements on 249 pairs, whatever face was measured and with a pair's two barriers related by its measured gap, and were 0.45 eV off for electrons and 0.53 for holes (root mean square), with the largest misses on wide gaps. Their differences between two substrates under one metal beat predicting none, though for electrons only narrowly without the gaps of over 5 eV, but those between two metals on one substrate didn't: they were 0.44 eV off against 0.38, though 70% of those measured at 0.2 eV or more had the right sign. The works were compared with those of 62 pairs, mostly from liquid drops on ceramics or glass and then raised by 28% (the median by which the solid metals' calculated surface energies exceed their liquids' measured surface tensions), and were 0.76 J/m² too high on average, most of all on nitrides, SiC and diamond, and their differences were worse than predicting none (1.04 against 0.54 J/m²). The dipole is unchecked. Where two metals' barriers were calculated to differ by 0.65 eV or more, the measured difference was typically a third of that, so a ranking of metals is the calculation's, and may not hold in real contacts. The 25 electron barriers that were calculated at 0.6 eV or less, with 1.5 eV or more for holes, were 0.5 eV too low on average. About a fifth of the library was added after this comparison: most of its magnets, ordered alloys and semimetals, every crystal of over 24 atoms, and those with Pr, Nd or a noble gas. Eleven electron barriers with those metals, seven of them Cr's, were then 0.77 eV off, or 0.43 without Cr on BN, which was 2.2 eV too low. Three more were stopped unfinished.", "properties": {"electron barrier": {"bar": "missed, with an error in a change of substrate of 0.63 eV, against a bar of 0.40 and 1.31 for predicting no change", "least_change_taken_as_resolved": "0.65 eV"}, "hole barrier": {"bar": "missed, with an error in a change of substrate of 0.80 eV, against a bar of 0.40 and 1.71 for predicting no change", "least_change_taken_as_resolved": "0.8 eV"}}, "failed": {"a barrier's change between two metals on one substrate": "an error of 0.44 eV, against a bar of 0.40 and 0.38 for predicting no change", "work of separation": "an error in a change of 1.04 J/m², against a bar of 0.45 and 0.54 for predicting no change"}}, "known_limit": "Against measurements of liquid metals on crystals with a gap, this method's works of separation did worse than predicting no change. They are those of ideal, clean faces, and can be many times the measured ones, above all on diamond, SiC and nitrides. Our DFT code often warns that a k-mesh, which is shifted off Γ, lacks the crystal's symmetry. For 107 bulk crystals with that warning, the HSE06 gaps were within 0.1 eV of VASP's. Its effect on the slabs is untested.", "warnings": ["Nothing tests how far the two crystals would react in time, or whether this interface could be grown. Other faces, endings or oxygen contents can give very different values."], "substrate": {"formula": "NaF", "space_group": "Fm-3m", "lattice_lengths_A": [4.546, 4.546, 4.546], "face": "(100)", "cells_in_the_ending": 1, "outer_planes_before_relaxing": "NaF, NaF at 2.3 Å", "on_the_relaxed_bare_face": "each element's outermost atom lies at a depth of 0.0 Å for F and 0.0 Å for Na", "hse06_gap_eV": 8.84, "r2scan_rvv10_gap_without_spin_orbit_coupling_eV": 7.39, "spin_orbit_coupling_included": false, "bare_ionisation_energy_eV": 8.34, "bare_electron_affinity_eV": -0.49}, "film": {"formula": "NbN", "space_group": "Fm-3m", "lattice_lengths_A": [4.404, 4.404, 4.404], "face": "(100)", "cells_in_the_ending": 1, "outer_planes_before_relaxing": "NbN, NbN at 2.2 Å", "on_the_relaxed_bare_face": "each element's outermost atom lies at a depth of 0.0 Å for N and 0.3 Å for Nb", "note": "The lattice lengths are the unstrained crystal's, and the bare levels the strained film's.", "bare_work_function_eV": 3.15}, "fit": "1 cell of NbN(100) on 1 of NaF(100), with [01-1] along [011], in 10.3 Å² and 28 atoms; the film is strained by +3.2% and +3.2% in the plane and −0.9% along its normal", "values": {"electron_barrier_eV": 1.04, "hole_barrier_eV": 7.79, "work_of_separation_J_per_m2": 1.38, "shortest_distance_across_A": 2.31, "interface_dipole_eV": 2.6}, "standard_errors": {}, "definitions": {"electron_barrier_eV": "The substrate's conduction edge less the Fermi level.", "hole_barrier_eV": "The Fermi level less the substrate's valence edge.", "work_of_separation_J_per_m2": "The energy to part the interface into two relaxed slabs, with the film still strained.", "shortest_distance_across_A": "The shortest distance between an atom of the substrate and one of the film.", "interface_dipole_eV": "How far joining raises the film's levels against the substrate's, from where a common vacuum level puts them."}, "search": ["the learned potential PET-MAD, with D3's dispersion, relaxed 32 placings, and has a work of separation of 1.63 J/m² for this one", "NaF ends, before relaxing and in one cell of its face, in NaF, NaF at 2.3 Å", "NbN ends, before relaxing and in one cell of its face, in NbN, NbN at 2.2 Å"], "other_endings": [], "bonding": "shortest distance across 2.31 Å (N–Na, the film's atom first); contacts within 1.17 times their covalent radii and 0.7 Å of both atoms' shortest: N–Na 9.7 per nm² at 2.31 Å, Nb–F 9.7 per nm² at 2.46 Å", "structure": {"cell_A": [[3.214, 0.0, 0.0], [0.0, 3.214, 0.0], [0.0, 0.0, 43.2]], "symbols": "Na F Na F Na F Na F Na F Na F Na F Na F Nb N Nb N Nb N Nb N Nb N Nb N", "substrate_atoms": 16, "positions_from_the_learned_potential_A": [[1.61, 1.6, 6.97], [0.0, 3.21, 6.93], [0.01, 0.0, 9.24], [1.61, 1.61, 9.25], [1.61, 1.61, 11.54], [0.0, 3.21, 11.54], [0.0, 0.0, 13.81], [1.61, 1.61, 13.81], [1.61, 1.61, 16.08], [3.21, 0.0, 16.08], [0.01, 0.0, 18.32], [1.62, 1.61, 18.41], [1.61, 1.61, 20.62], [0.01, 3.21, 20.72], [0.01, 3.21, 22.92], [1.62, 1.6, 23.1], [0.0, 2.74, 36.01], [1.62, 1.14, 36.27], [1.61, 1.14, 34.09], [0.01, 2.75, 33.95], [3.21, 2.73, 31.81], [1.61, 1.13, 31.81], [1.61, 1.51, 29.7], [0.0, 3.11, 29.64], [0.0, 2.85, 27.42], [1.61, 1.26, 27.53], [1.62, 1.6, 25.44], [0.01, 3.18, 25.27]], "relaxed_positions_A": [[1.61, 1.6, 6.97], [0.0, 3.21, 6.93], [0.01, 0.0, 9.24], [1.61, 1.61, 9.25], [1.61, 1.61, 11.54], [0.0, 3.21, 11.54], [0.0, 0.0, 13.81], [1.61, 1.61, 13.81], [1.61, 1.61, 16.08], [3.21, 0.0, 16.08], [0.0, -0.0, 18.37], [1.61, 1.61, 18.38], [1.61, 1.6, 20.68], [0.0, 3.21, 20.66], [0.01, 3.21, 22.94], [1.61, 1.6, 23.0], [0.01, 2.76, 36.01], [1.62, 1.16, 36.27], [1.62, 1.16, 34.09], [0.01, 2.77, 33.95], [3.22, 2.75, 31.8], [1.61, 1.15, 31.8], [1.61, 1.55, 29.71], [0.01, 3.11, 29.62], [0.01, 2.85, 27.43], [1.61, 1.26, 27.55], [1.61, 1.61, 25.46], [0.01, 3.18, 25.24]], "largest_force_eV_per_A": 0.029}, "run_times": ["structure search with the learned potential PET-MAD and D3 (28 atoms): 58 s on 16 vCPUs (Intel Xeon).", "r²SCAN+rVV10 potentials and edges of a bulk crystal in our DFT code (2 atoms): 4 s on 16 vCPUs (AMD EPYC).", "HSE06 band edges of a bulk crystal in our DFT code (2 atoms): 6 s on 16 vCPUs (AMD EPYC).", "r²SCAN+rVV10 relaxation of a slab in our DFT code (28 atoms): 236 s on 16 vCPUs (AMD EPYC).", "r²SCAN+rVV10 single point of a slab in our DFT code, 3 runs (12 to 28 atoms): 6 to 33 s each on 16 vCPUs (AMD EPYC).", "r²SCAN+rVV10 relaxation of a slab in our DFT code, 2 runs (12 to 16 atoms): 27 to 33 s each on 16 vCPUs (AMD EPYC)."]}